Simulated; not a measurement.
{"material": "Fm-3m Ba₂MgWO₆(100) on Cmcm BaZnOS(010)", "family": "junctions of semiconductors and insulators", "design": {"substrate": "BaZnOS", "film": "Ba2MgWO6", "fit": 1}, "method": "One abrupt interface between two stoichiometric slabs in vacuum, at 0 K, with the film strained to the substrate. Indices are on the axes of each space group's standard setting. Each crystal was relaxed beforehand in r²SCAN+rVV10 in VASP. The learned potential PET-MAD ranked its faces and endings, and with D3 chose the arrangement, and but for magnetic metals and some other magnets set the film's thinning and inner displacements and each slab's far face, which DFT holds as they are. r²SCAN+rVV10 in our DFT code (PAW, 480 eV, dipole correction) relaxed up to 6 Å on each side of the interface, and the same atoms of each slab alone, for up to three pairs of endings. The values are those of the pair with the highest work of separation less the cost of its two cuts, which is the potential's less what the bare slabs gain in DFT. Band edges are those of the unstrained bulk crystals in HSE06, plus any spin–orbit shift from r²SCAN in VASP, lined up by the atoms' potentials in each slab's middle, and followed to the interface along any field there.", "check_against_measurements": {"summary": "The valence offsets were compared with published measurements on 103 pairs, whatever face was measured, and the conduction offsets on 40, many of them derived from measured gaps. They were 0.91 and 0.93 eV off (root mean square). Half of the valence offsets were within 0.38 eV, but 19 missed by over 1 eV, and the worst by 3.9 eV. Sorted afterwards, those with a face that is said to be made neutral by a partly filled plane, or with a warning of a field, did no better than predicting no change, and those with a gap of over 6 eV were about 1.2 eV off. The work and the dipole are unchecked. About a fifth of the library was added after this comparison: most of its magnets, ordered alloys and semimetals, every crystal of over 24 atoms, and those with Pr, Nd or a noble gas.", "properties": {"valence offset": {"bar": "missed, with a mean error in a change of 0.92 eV, against a bar of 0.35 and 1.76 for predicting no change", "least_change_taken_as_resolved": "0.95 eV"}, "conduction offset": {"bar": "missed, with a mean error in a change of 0.70 eV, against a bar of 0.35 and 1.42 for predicting no change", "least_change_taken_as_resolved": "0.95 eV"}}}, "known_limit": "Our DFT code often warns that a k-mesh, which is shifted off Γ, lacks the crystal's symmetry. For 107 bulk crystals with that warning, the HSE06 gaps were within 0.1 eV of VASP's. Its effect on the slabs is untested.", "warnings": ["Nothing tests how far the two crystals would react in time, or whether this interface could be grown. Other faces, endings or oxygen contents can give very different values."], "caution": "Some of these results are doubtful; see the notes after them.", "substrate": {"formula": "BaZnOS", "space_group": "Cmcm", "lattice_lengths_A": [3.932, 12.838, 6.094], "face": "(010)", "cells_in_the_ending": 1, "outer_planes_before_relaxing": "S, BaZn at 1.2 Å, O₂ at 2.5 Å", "on_the_relaxed_bare_face": "each element's outermost atom lies at a depth of 0.0 Å for S, 1.2 Å for Zn, 1.2 Å for Ba and 2.5 Å for O", "hse06_gap_eV": 3.38, "r2scan_rvv10_gap_without_spin_orbit_coupling_eV": 2.62, "spin_orbit_coupling_included": true, "bare_ionisation_energy_eV": 6.26, "bare_electron_affinity_eV": 2.89}, "film": {"formula": "Ba2MgWO6", "space_group": "Fm-3m", "lattice_lengths_A": [8.076, 8.076, 8.076], "face": "(100)", "cells_in_the_ending": 1, "outer_planes_before_relaxing": "MgWO₄, Ba₂O₂ at 2.0 Å", "on_the_relaxed_bare_face": "each element's outermost atom lies at a depth of 0.0 Å for O, 0.0 Å for Mg, 0.2 Å for W and 2.0 Å for Ba", "note": "The lattice lengths are the unstrained crystal's, and the bare levels the strained film's.", "hse06_gap_eV": 4.29, "r2scan_rvv10_gap_without_spin_orbit_coupling_eV": 3.31, "spin_orbit_coupling_included": true, "bare_ionisation_energy_eV": 7.37, "bare_electron_affinity_eV": 3.08}, "fit": "3 cells of Ba₂MgWO₆(100) on 4 of BaZnOS(010), with [001] along [100], in 95.9 Å² and 246 atoms; the film is strained by +0.6% and −2.6% in the plane and +1.1% along its normal", "values": {"valence_offset_eV": -1.19, "conduction_offset_eV": -0.28, "work_of_separation_J_per_m2": 0.7, "shortest_distance_across_A": 2.53, "interface_dipole_eV": -0.09, "alignment": "staggered (type II), with the lower conduction edge in Ba₂MgWO₆ and the higher valence edge in BaZnOS"}, "standard_errors": {}, "definitions": {"valence_offset_eV": "The film's valence edge less the substrate's.", "conduction_offset_eV": "The film's conduction edge less the substrate's.", "work_of_separation_J_per_m2": "The energy to part the interface into two relaxed slabs, with the film still strained.", "shortest_distance_across_A": "The shortest distance between an atom of the substrate and one of the film.", "interface_dipole_eV": "How far joining raises the film's levels against the substrate's, from where a common vacuum level puts them."}, "search": ["the learned potential PET-MAD, with D3's dispersion, relaxed 30 placings of 3 pairs of endings, and has a work of separation of 0.70 J/m² for this one", "BaZnOS ends, before relaxing and in one cell of its face, in S, BaZn at 1.2 Å, O₂ at 2.5 Å", "Ba₂MgWO₆ ends, before relaxing and in one cell of its face, in MgWO₄, Ba₂O₂ at 2.0 Å"], "other_endings": ["in the same DFT with Ba₂MgWO₆ ending in Ba₂O₂, MgWO₄ at 2.1 Å, which ranks 0.22 J/m² behind: valence offset −0.96 eV, conduction offset −0.05 eV, dipole −2.19 eV and work of separation 0.48 J/m², with a bare ionisation energy of 5.03 eV for Ba₂MgWO₆ and O–Ba nearest across (its joined cell's furthest atom, of O, moved 2.40 Å; less sure, for a rearranged joined cell and the start of a reaction or of mixing)", "in the same DFT with Ba₂MgWO₆ ending in BaO, MgWO₄ at 2.0 Å (the cut goes through a plane of Ba₂O₂, and leaves it partly filled, with BaO), which ranks 0.48 J/m² behind: valence offset +0.56 eV, conduction offset +1.47 eV, dipole −1.05 eV and work of separation 0.29 J/m², with a bare ionisation energy of 4.65 eV for Ba₂MgWO₆ and O–Ba nearest across (its joined cell's furthest atom, of Ba, moved 0.52 Å)"], "bonding": "shortest distance across 2.53 Å (Mg–S, the film's atom first); contacts within 1.17 times their covalent radii and 0.7 Å of both atoms' shortest: Mg–S 2.1 per nm² at 2.53 Å, W–S 2.1 per nm² at 2.62 Å, O–Ba 3.1 per nm² at 2.68–2.91 Å, Mg–Ba 1.0 per nm² at 3.70 Å", "structure": {"cell_A": [[-7.864, 0.0, 0.0], [-3.932, -12.189, 0.0], [0.0, 0.0, 51.84]], "symbols": "S Ba Zn O O Zn Ba S S Ba Zn O O Zn Ba S S Ba Zn O O Zn Ba S S Ba Zn O O Zn Ba S S Ba Zn O O Zn Ba S S Ba Zn O O Zn Ba S S Ba Zn O O Zn Ba S S Ba Zn O O Zn Ba S S Ba Zn O O Zn Ba S S Ba Zn O O Zn Ba S S Ba Zn O O Zn Ba S S Ba Zn O O Zn Ba S O Ba Ba O Mg W O O O O O Ba Ba O Mg W O O O O O Ba Ba O Mg W O O O O O Ba Ba O Mg W O O O O O Ba Ba O Mg W O O O O O Ba Ba O Mg W O O O O O Ba Ba O Mg W O O O O O Ba Ba O Mg W O O O O O Ba Ba O Mg W O O O O O Ba Ba O Mg W O O O O O Ba Ba O Mg W O O O O O Ba Ba O Mg W O O O O O Ba Ba O Mg W O O O O O Ba Ba O Mg W O O O O O Ba Ba O Mg W O O O O", "substrate_atoms": 96, "positions_from_the_learned_potential_A": [[-5.9, -4.57, 6.62], [-5.9, -1.53, 7.79], [-7.87, -4.57, 7.79], [-7.87, -3.02, 9.08], [-7.87, -6.13, 9.07], [-3.93, -1.52, 10.37], [-5.89, -4.57, 10.43], [-5.9, -1.52, 11.57], [-7.86, -4.57, 13.02], [-7.86, -1.52, 14.13], [-5.9, -4.57, 14.24], [-5.9, -3.05, 15.5], [-5.9, -6.09, 15.5], [-5.9, -1.52, 16.77], [-3.93, -4.57, 16.87], [-7.86, -1.52, 17.98], [-5.89, -4.57, 19.39], [-5.9, -1.49, 20.54], [-7.83, -4.57, 20.62], [-7.81, -3.06, 21.9], [-7.81, -6.08, 21.89], [-3.92, -1.52, 23.14], [-5.84, -4.57, 23.26], [-5.91, -1.52, 24.27], [-1.97, -4.57, 6.62], [-1.96, -1.53, 7.79], [-3.93, -4.57, 7.79], [-3.94, -3.02, 9.08], [-3.93, -6.13, 9.07], [-7.86, -1.52, 10.37], [-1.96, -4.57, 10.43], [-1.97, -1.52, 11.57], [-3.93, -4.57, 13.02], [-3.93, -1.52, 14.13], [-1.97, -4.57, 14.24], [-1.97, -3.05, 15.5], [-9.83, -6.09, 15.5], [-1.97, -1.52, 16.77], [-7.86, -4.57, 16.87], [-3.93, -1.52, 17.98], [-1.96, -4.57, 19.43], [-1.97, -1.49, 20.55], [-3.94, -4.57, 20.61], [-3.97, -3.07, 21.89], [-3.97, -6.08, 21.89], [-7.88, -1.51, 23.14], [-1.96, -4.57, 23.21], [-1.97, -1.49, 24.25], [-5.9, -10.66, 6.62], [-5.9, -7.62, 7.79], [-7.87, -10.67, 7.79], [-7.87, -9.12, 9.08], [-3.93, -0.04, 9.07], [-3.93, -7.62, 10.37], [-5.89, -10.66, 10.43], [-5.9, -7.62, 11.57], [-7.86, -10.67, 13.02], [-7.86, -7.62, 14.13], [-5.9, -10.67, 14.24], [-5.9, -9.14, 15.5], [-1.97, 0.0, 15.5], [-5.9, -7.62, 16.77], [-3.93, -10.67, 16.87], [-7.86, -7.62, 17.98], [-5.9, -10.68, 19.41], [-5.9, -7.64, 20.54], [-7.87, -10.67, 20.65], [-7.85, -9.18, 21.92], [-7.89, -12.16, 21.92], [-3.93, -7.62, 23.14], [-5.9, -10.64, 23.42], [-5.91, -7.62, 24.27], [-9.83, -10.66, 6.62], [-9.83, -7.62, 7.79], [-3.93, -10.67, 7.79], [-3.94, -9.12, 9.08], [-7.87, -0.04, 9.07], [-7.86, -7.62, 10.37], [-9.83, -10.66, 10.43], [-9.83, -7.62, 11.57], [-3.93, -10.67, 13.02], [-3.93, -7.62, 14.13], [-9.83, -10.67, 14.24], [-9.83, -9.14, 15.5], [-5.9, 0.0, 15.5], [-9.83, -7.62, 16.77], [-7.86, -10.67, 16.87], [-3.93, -7.62, 17.98], [-9.83, -10.65, 19.41], [-9.83, -7.65, 20.55], [-3.94, -10.66, 20.65], [-3.96, -9.17, 21.92], [-11.78, -12.15, 21.91], [-7.88, -7.63, 23.14], [-9.84, -10.69, 23.42], [-9.84, -7.65, 24.25], [-2.11, -0.51, 45.22], [-7.99, -2.54, 45.04], [-4.06, -2.53, 45.04], [-6.03, -0.5, 44.99], [-2.1, -0.5, 43.16], [-6.03, -0.5, 43.05], [-6.03, -2.43, 43.07], [-9.96, -10.77, 43.07], [-7.93, -0.5, 43.05], [-4.13, -0.51, 43.05], [-6.03, -0.5, 41.11], [-4.06, -2.54, 41.0], [-8.0, -10.66, 41.0], [-2.1, -0.5, 40.9], [-6.03, -0.5, 38.97], [-2.1, -0.5, 38.97], [-9.96, -10.56, 38.97], [-6.04, -2.63, 38.97], [-4.0, -0.49, 38.97], [-0.2, -0.51, 38.97], [-2.1, -0.5, 37.03], [-8.0, -10.66, 36.93], [-4.07, -2.54, 36.93], [-6.03, -0.5, 36.83], [-2.1, -0.5, 34.89], [-6.03, -0.5, 34.89], [-6.03, -2.44, 34.89], [-9.97, -10.76, 34.89], [-7.93, -0.49, 34.89], [-4.13, -0.51, 34.89], [-6.03, -0.5, 32.95], [-4.06, -2.54, 32.85], [-8.0, -10.66, 32.85], [-2.1, -0.5, 32.75], [-6.02, -0.47, 30.84], [-2.1, -0.46, 30.81], [-9.96, -10.58, 30.82], [-6.03, -2.63, 30.83], [-4.0, -0.49, 30.79], [-0.19, -0.49, 30.8], [-2.08, -0.43, 28.86], [-7.98, -10.66, 28.56], [-4.05, -2.51, 28.83], [-6.01, -0.41, 28.63], [-2.07, -0.76, 26.69], [-6.0, -0.66, 26.75], [-6.0, -2.6, 26.96], [-9.93, -11.05, 26.23], [-7.89, -0.63, 26.75], [-4.11, -0.62, 26.77], [-6.04, -4.57, 45.22], [-4.06, -6.6, 45.04], [-7.99, -6.59, 45.04], [-2.1, -4.57, 44.99], [-6.03, -4.57, 43.16], [-2.1, -4.57, 43.05], [-2.1, -6.49, 43.07], [-2.09, -2.64, 43.07], [-4.0, -4.57, 43.05], [-8.06, -4.57, 43.05], [-2.1, -4.57, 41.11], [-7.99, -6.6, 41.0], [-8.0, -2.54, 41.0], [-6.03, -4.57, 40.9], [-2.1, -4.57, 38.97], [-6.03, -4.57, 38.97], [-2.09, -2.44, 38.97], [-9.97, -6.7, 38.97], [-7.93, -4.56, 38.97], [-4.13, -4.58, 38.97], [-6.03, -4.57, 37.03], [-8.0, -2.54, 36.93], [-8.0, -6.6, 36.93], [-2.1, -4.57, 36.83], [-6.03, -4.57, 34.89], [-2.1, -4.57, 34.89], [-9.96, -6.5, 34.89], [-2.1, -2.63, 34.89], [-4.0, -4.56, 34.89], [-8.06, -4.58, 34.89], [-2.1, -4.57, 32.95], [-8.0, -6.6, 32.85], [-8.0, -2.54, 32.85], [-6.03, -4.57, 32.75], [-2.1, -4.57, 30.82], [-6.04, -4.57, 30.84], [-2.1, -2.41, 30.81], [-9.96, -6.73, 30.81], [-7.94, -4.57, 30.83], [-4.13, -4.57, 30.81], [-6.08, -4.57, 28.9], [-8.0, -2.47, 28.87], [-8.0, -6.67, 28.87], [-2.13, -4.57, 28.7], [-6.3, -4.57, 26.92], [-1.98, -4.57, 26.76], [-2.08, -6.41, 27.06], [-2.08, -2.73, 27.05], [-3.28, -4.57, 25.52], [-8.15, -4.57, 26.08], [-9.97, -8.64, 45.22], [-7.99, -10.66, 45.04], [-4.06, -10.66, 45.04], [-6.03, -8.63, 44.99], [-9.96, -8.63, 43.16], [-6.03, -8.63, 43.05], [-6.03, -10.56, 43.07], [-6.03, -6.7, 43.07], [-7.93, -8.63, 43.05], [-4.13, -8.64, 43.05], [-6.03, -8.63, 41.11], [-4.06, -10.66, 41.0], [-4.06, -6.6, 41.0], [-9.96, -8.63, 40.9], [-6.03, -8.63, 38.97], [-9.96, -8.63, 38.97], [-6.03, -6.5, 38.97], [-6.04, -10.76, 38.97], [-4.0, -8.62, 38.97], [-8.06, -8.64, 38.97], [-9.96, -8.63, 37.03], [-4.06, -6.6, 36.93], [-4.07, -10.66, 36.93], [-6.03, -8.63, 36.83], [-9.96, -8.63, 34.89], [-6.03, -8.63, 34.89], [-6.03, -10.56, 34.89], [-6.04, -6.7, 34.89], [-7.93, -8.62, 34.89], [-4.13, -8.64, 34.89], [-6.03, -8.63, 32.95], [-4.06, -10.66, 32.85], [-4.07, -6.6, 32.85], [-9.96, -8.63, 32.75], [-6.02, -8.66, 30.84], [-9.96, -8.67, 30.81], [-6.03, -6.5, 30.83], [-6.03, -10.74, 30.82], [-4.0, -8.64, 30.79], [-8.05, -8.64, 30.8], [-9.95, -8.7, 28.86], [-4.05, -6.63, 28.83], [-4.04, -10.66, 28.56], [-6.01, -8.72, 28.63], [-9.94, -8.37, 26.69], [-6.0, -8.48, 26.76], [-6.0, -10.28, 26.23], [-6.0, -6.54, 26.96], [-7.89, -8.5, 26.75], [-4.11, -8.51, 26.77]], "relaxed_positions_A": [[-5.9, -4.57, 6.62], [-5.9, -1.53, 7.79], [-7.87, -4.57, 7.79], [-7.87, -3.02, 9.08], [-7.87, -6.13, 9.07], [-3.93, -1.52, 10.37], [-5.89, -4.57, 10.43], [-5.9, -1.52, 11.57], [-7.86, -4.57, 13.02], [-7.86, -1.52, 14.13], [-5.9, -4.57, 14.24], [-5.9, -3.05, 15.5], [-5.9, -6.09, 15.5], [-5.9, -1.52, 16.77], [-3.93, -4.57, 16.87], [-7.86, -1.52, 17.98], [-5.9, -4.57, 19.4], [-5.9, -1.5, 20.54], [-7.84, -4.57, 20.64], [-7.81, -3.07, 21.91], [-7.81, -6.08, 21.91], [-3.93, -1.51, 23.15], [-5.85, -4.57, 23.26], [-5.91, -1.5, 24.29], [-1.97, -4.57, 6.62], [-1.96, -1.53, 7.79], [-3.93, -4.57, 7.79], [-3.94, -3.02, 9.08], [-3.93, -6.13, 9.07], [-7.86, -1.52, 10.37], [-1.96, -4.57, 10.43], [-1.97, -1.52, 11.57], [-3.93, -4.57, 13.02], [-3.93, -1.52, 14.13], [-1.97, -4.57, 14.24], [-1.97, -3.05, 15.5], [-9.83, -6.09, 15.5], [-1.97, -1.52, 16.77], [-7.86, -4.57, 16.87], [-3.93, -1.52, 17.98], [-1.96, -4.57, 19.45], [-1.97, -1.49, 20.55], [-3.95, -4.57, 20.62], [-3.98, -3.07, 21.91], [-3.98, -6.07, 21.91], [-7.88, -1.51, 23.14], [-1.96, -4.57, 23.21], [-1.97, -1.48, 24.26], [-5.9, -10.66, 6.62], [-5.9, -7.62, 7.79], [-7.87, -10.67, 7.79], [-7.87, -9.12, 9.08], [-3.93, -0.04, 9.07], [-3.93, -7.62, 10.37], [-5.89, -10.66, 10.43], [-5.9, -7.62, 11.57], [-7.86, -10.67, 13.02], [-7.86, -7.62, 14.13], [-5.9, -10.67, 14.24], [-5.9, -9.14, 15.5], [-1.97, 0.0, 15.5], [-5.9, -7.62, 16.77], [-3.93, -10.67, 16.87], [-7.86, -7.62, 17.98], [-5.9, -10.68, 19.42], [-5.9, -7.64, 20.53], [-7.87, -10.67, 20.65], [-7.85, -9.18, 21.92], [-7.89, -12.16, 21.92], [-3.93, -7.63, 23.15], [-5.91, -10.64, 23.38], [-5.91, -7.64, 24.29], [-9.83, -10.66, 6.62], [-9.83, -7.62, 7.79], [-3.93, -10.67, 7.79], [-3.94, -9.12, 9.08], [-7.87, -0.04, 9.07], [-7.86, -7.62, 10.37], [-9.83, -10.66, 10.43], [-9.83, -7.62, 11.57], [-3.93, -10.67, 13.02], [-3.93, -7.62, 14.13], [-9.83, -10.67, 14.24], [-9.83, -9.14, 15.5], [-5.9, 0.0, 15.5], [-9.83, -7.62, 16.77], [-7.86, -10.67, 16.87], [-3.93, -7.62, 17.98], [-9.83, -10.65, 19.42], [-9.83, -7.65, 20.55], [-3.94, -10.66, 20.65], [-3.96, -9.18, 21.92], [-11.78, -12.15, 21.91], [-7.88, -7.63, 23.14], [-9.84, -10.68, 23.38], [-9.84, -7.66, 24.25], [-2.11, -0.51, 45.24], [-7.99, -2.54, 45.05], [-4.05, -2.53, 45.05], [-6.03, -0.51, 45.01], [-2.09, -0.5, 43.18], [-6.03, -0.51, 43.07], [-6.03, -2.43, 43.08], [-9.96, -10.77, 43.08], [-7.93, -0.5, 43.07], [-4.12, -0.51, 43.07], [-6.03, -0.51, 41.13], [-4.06, -2.54, 41.02], [-7.99, -10.66, 41.02], [-2.1, -0.51, 40.92], [-6.03, -0.5, 38.99], [-2.1, -0.5, 38.99], [-9.95, -10.56, 38.99], [-6.03, -2.63, 38.99], [-4.0, -0.5, 38.99], [-0.19, -0.51, 38.99], [-2.1, -0.5, 37.05], [-7.99, -10.66, 36.95], [-4.06, -2.54, 36.95], [-6.03, -0.5, 36.85], [-2.1, -0.5, 34.91], [-6.03, -0.5, 34.91], [-6.02, -2.44, 34.91], [-9.97, -10.76, 34.91], [-7.93, -0.5, 34.91], [-4.13, -0.51, 34.91], [-6.03, -0.5, 32.97], [-4.06, -2.54, 32.87], [-7.99, -10.66, 32.87], [-2.1, -0.5, 32.77], [-6.02, -0.47, 30.85], [-2.09, -0.46, 30.82], [-9.96, -10.58, 30.84], [-6.03, -2.63, 30.85], [-4.0, -0.49, 30.81], [-0.18, -0.49, 30.82], [-2.08, -0.43, 28.88], [-7.97, -10.66, 28.57], [-4.04, -2.51, 28.85], [-6.01, -0.42, 28.65], [-2.07, -0.77, 26.68], [-6.0, -0.66, 26.77], [-5.99, -2.6, 26.99], [-9.93, -11.04, 26.26], [-7.89, -0.64, 26.78], [-4.11, -0.63, 26.79], [-6.04, -4.58, 45.24], [-4.06, -6.6, 45.05], [-7.99, -6.59, 45.05], [-2.09, -4.57, 45.01], [-6.03, -4.57, 43.18], [-2.1, -4.57, 43.07], [-2.1, -6.5, 43.08], [-2.09, -2.64, 43.08], [-4.0, -4.57, 43.07], [-8.06, -4.57, 43.07], [-2.1, -4.57, 41.13], [-7.99, -6.6, 41.02], [-7.99, -2.54, 41.02], [-6.03, -4.57, 40.92], [-2.1, -4.57, 38.99], [-6.03, -4.57, 38.99], [-2.09, -2.44, 38.99], [-9.97, -6.7, 38.99], [-7.93, -4.56, 38.99], [-4.13, -4.58, 38.99], [-6.03, -4.57, 37.05], [-7.99, -2.54, 36.95], [-7.99, -6.6, 36.95], [-2.1, -4.57, 36.85], [-6.03, -4.57, 34.91], [-2.1, -4.57, 34.91], [-9.95, -6.5, 34.91], [-2.1, -2.63, 34.91], [-4.0, -4.56, 34.91], [-8.06, -4.58, 34.91], [-2.1, -4.57, 32.97], [-7.99, -6.6, 32.87], [-7.99, -2.54, 32.87], [-6.03, -4.57, 32.77], [-2.1, -4.57, 30.83], [-6.03, -4.57, 30.86], [-2.09, -2.41, 30.83], [-9.96, -6.73, 30.83], [-7.94, -4.57, 30.85], [-4.13, -4.57, 30.83], [-6.07, -4.57, 28.92], [-8.0, -2.46, 28.88], [-8.0, -6.67, 28.88], [-2.13, -4.57, 28.72], [-6.29, -4.57, 26.93], [-1.98, -4.57, 26.78], [-2.07, -6.41, 27.08], [-2.07, -2.73, 27.08], [-3.29, -4.57, 25.54], [-8.15, -4.57, 26.1], [-9.97, -8.64, 45.24], [-7.99, -10.66, 45.05], [-4.05, -10.66, 45.05], [-6.03, -8.63, 45.01], [-9.96, -8.63, 43.18], [-6.03, -8.63, 43.07], [-6.03, -10.56, 43.08], [-6.02, -6.7, 43.08], [-7.93, -8.63, 43.07], [-4.12, -8.64, 43.07], [-6.03, -8.63, 41.13], [-4.06, -10.66, 41.02], [-4.06, -6.6, 41.02], [-9.96, -8.63, 40.92], [-6.03, -8.63, 38.99], [-9.96, -8.63, 38.99], [-6.02, -6.5, 38.99], [-6.03, -10.76, 38.99], [-4.0, -8.62, 38.99], [-8.06, -8.64, 38.99], [-9.96, -8.63, 37.05], [-4.06, -6.6, 36.95], [-4.06, -10.66, 36.95], [-6.03, -8.63, 36.85], [-9.96, -8.63, 34.91], [-6.03, -8.63, 34.91], [-6.02, -10.56, 34.91], [-6.03, -6.7, 34.91], [-7.93, -8.62, 34.91], [-4.13, -8.64, 34.91], [-6.03, -8.63, 32.97], [-4.06, -10.66, 32.87], [-4.06, -6.6, 32.87], [-9.96, -8.63, 32.77], [-6.02, -8.66, 30.85], [-9.96, -8.67, 30.82], [-6.03, -6.5, 30.85], [-6.02, -10.74, 30.84], [-4.0, -8.64, 30.81], [-8.05, -8.64, 30.82], [-9.94, -8.71, 28.88], [-4.04, -6.63, 28.85], [-4.04, -10.66, 28.57], [-6.01, -8.72, 28.65], [-9.93, -8.36, 26.68], [-6.0, -8.47, 26.77], [-6.0, -10.29, 26.27], [-5.99, -6.54, 26.98], [-7.89, -8.5, 26.78], [-4.11, -8.51, 26.79]], "largest_force_eV_per_A": 0.048}, "notes_on_the_results": {"warnings": ["The joined cell has rearranged, moving an atom of O in Ba₂MgWO₆ by 1.4 Å, and another search could end elsewhere.", "The crystals have begun to react or mix, and the values include that. These atoms have lost at least half of their shortest bonds to their own crystal, and are bonded to the other: 3 O of Ba₂MgWO₆ (from Mg to Ba)."]}, "run_times": ["structure search with the learned potential PET-MAD and D3 (246 atoms): 961 s on 16 vCPUs (AMD EPYC).", "r²SCAN+rVV10 potentials and edges of a bulk crystal in our DFT code, 2 runs (8 to 10 atoms): 7 to 14 s each on 16 vCPUs (AMD EPYC, Intel Xeon).", "HSE06 band edges of a bulk crystal in our DFT code, 2 runs (8 to 10 atoms): 10 to 14 s each on 16 vCPUs (AMD EPYC).", "r²SCAN+rVV10 relaxation of a slab in our DFT code, 7 runs (96 to 246 atoms): 125 to 1,141 s each on 16 vCPUs (AMD EPYC).", "r²SCAN+rVV10 single point of a slab in our DFT code, 7 runs (96 to 246 atoms): 87 to 510 s each on 16 vCPUs (AMD EPYC, Intel Xeon)."]}